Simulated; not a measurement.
{"formula": "Sc6SiTe5", "space_group": "C2/m", "property": "magnetic ground state among collinear orders", "method": {"name": "r²SCAN", "program": "dft", "known_error": "On metals with no moment on V to Ni or in an f shell in our tests, it told rightly whether a magnet has a net moment or is an antiferromagnet in 4 of 7, gave moments to 7 of 18 that have no magnetic order, and made weak magnets' moments several times too large. Its competing phases and elements may have used one too. Put on one zero, their energies agreed within 0.13 meV per atom in nine of ten, but about one magnetic run in fifty ended in another state."}, "notes": ["The moments are spins alone, and a site's is that within a sphere whose radius is about 0.4 of its atom's shortest bond.", "A label such as Sc1 counts that element's sites, in the structure's order.", "The values with spin–orbit coupling rest on a further run, with no atom moved and the spins started along c. All the others leave it out.", "The polarisation is averaged over about 0.1 eV."], "values": {"magnetic_order": "ferromagnetic", "kind_of_order_is_decided_in_this_method": false, "net_moment_μB_per_formula_unit": 0.98, "magnetisation_T": 0.038, "site_moments_μB": {"Sc1": 0.11, "Sc2": 0.08}, "spin_polarisation_at_fermi_level_percent": 2, "with_spin_orbit": {"sizes_of_spin_moments_μB": {"Sc": 0.13}, "net_spin_moment_μB_per_formula_unit": 1.39}, "without_it_on_the_same_k_points": {"sizes_of_spin_moments_μB": {"Sc": 0.13}, "net_spin_moment_μB_per_formula_unit": 1.39}}, "structure": {"cell": {"a": 7.157, "b": 12.389, "c": 7.135, "beta": 109.5}, "sites": [["Sc", "4i", 0.2188, 0, 0.7675], ["Sc", "8j", 0.2237, 0.1489, 0.2268], ["Si", "2a", 0, 0, 0], ["Te", "2d", 0, 0.5, 0.5], ["Te", "4g", 0, 0.3349, 0], ["Te", "4h", 0, 0.1751, 0.5]], "relaxed_in": "r²SCAN", "starting_structure": "a guess, made by putting other elements into another crystal's structure, and relaxing or resizing it with learned potentials"}, "ground_state": {"method": "r²SCAN", "program": "dft", "energy_above_hull_meV_per_atom": 4}, "notes_on_the_results": {"notes": ["The magnetic order is undecided, since the lowest states are too close to rank with confidence. One of them has no moments, and the values are for another. The pairs that Te bridges at over 140° are Sc–Te–Sc at 5.81 to 6.41 Å (167 to 180°). DFT often gives a metal weak moments that the real one lacks, so this one's may not be real.", "This is the lowest state found from eight collinear starts. With the full k-points, and relaxed only where that promised a gain, the best other state, which has no moments, lies 0.9 meV per Sc higher.", "Its states at the Fermi level have no value with spin–orbit coupling, since the ground state and the further runs with it and without it don't all have the same net moment, which may or may not be the coupling's doing."]}}